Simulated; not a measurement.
{"series": "added HF (1/6 for each (1×1) cell), on bare (110) faces of the class: oxide", "what_changes": "the material, and with it the slab's cell and thickness", "about": "These values are gathered from the members' own records, and the series may have further members that aren't given here. A pair of members is compared in the methods that have both. The methods disagree on it if two put it in opposite orders, each by more than any stated margin, and it's otherwise too close to tell if one is within that margin. Signs are counted likewise. A percentage is null where the mean size is within the margin. Agreement between methods doesn't show that they're right.", "quantities": [{"quantity": "the mean energy of HF(g) → HF(surface, split or whole), in eV", "methods_and_checks": ["r²SCAN+rVV10, on the lowest structures that a search on learned potentials and DFT's relaxations found. A mean or a change counts from the starting surface. RPBE, rev-vdW-DF2 and HSE06 are single points on the r²SCAN+rVV10 structures and lattice, and of those only rev-vdW-DF2 has dispersion. The cell keeps the untreated lattice, so a modified layer can be strained. Energies have no zero-point, thermal or spin–orbit terms, and none is a barrier. These values haven't been checked against measurements."], "members": [{"member": "bare rutile GeO₂(110), at 0.9 per nm²", "note": "The added atoms lie on the surface, and break none of its back bonds. Still whole: 0 of the 1 HF.", "r²SCAN+rVV10": -1.94, "RPBE": -1.09, "rev-vdW-DF2": -1.6, "HSE06": -1.63}, {"member": "bare rutile SnO₂(110), at 0.8 per nm²", "note": "The added atoms lie on the surface, and break none of its back bonds. Still whole: 0 of the 1 HF.", "r²SCAN+rVV10": -2.29, "RPBE": -1.49, "rev-vdW-DF2": -1.93, "HSE06": -2.0}, {"member": "bare rutile TiO₂(110), at 0.9 per nm²", "note": "The added atoms lie on the surface, and break none of its back bonds. Still whole: 0 of the 1 HF.", "r²SCAN+rVV10": -1.72, "RPBE": -1.02, "rev-vdW-DF2": -1.49, "HSE06": -1.46}], "agreement": {"margin": 0.03, "all methods": {"on_each_member's_sign": {"agree": 3, "disagree": 0}, "on_each_pair's_order": {"agree": 3, "disagree": 0}}, "RPBE against r²SCAN+rVV10": {"on_each_member's_sign": {"agree": 3, "disagree": 0}, "on_each_pair's_order": {"agree": 3, "disagree": 0}, "mean_difference": 0.783, "mean_absolute_difference_as_percent_of_the_mean_size": 39.5, "mean_absolute_difference_in_changes_between_members_as_percent_of_their_mean_size": 26.3}, "rev-vdW-DF2 against r²SCAN+rVV10": {"on_each_member's_sign": {"agree": 3, "disagree": 0}, "on_each_pair's_order": {"agree": 3, "disagree": 0}, "mean_difference": 0.31, "mean_absolute_difference_as_percent_of_the_mean_size": 15.6, "mean_absolute_difference_in_changes_between_members_as_percent_of_their_mean_size": 22.8}, "HSE06 against r²SCAN+rVV10": {"on_each_member's_sign": {"agree": 3, "disagree": 0}, "on_each_pair's_order": {"agree": 3, "disagree": 0}, "mean_difference": 0.287, "mean_absolute_difference_as_percent_of_the_mean_size": 14.5, "mean_absolute_difference_in_changes_between_members_as_percent_of_their_mean_size": 8.8}}}, {"quantity": "the rise of the vacuum level over the slab's inside, in eV", "methods_and_checks": ["r²SCAN+rVV10, on the lowest structures that a search on learned potentials and DFT's relaxations found. A mean or a change counts from the starting surface. RPBE, rev-vdW-DF2 and HSE06 are single points on the r²SCAN+rVV10 structures and lattice, and of those only rev-vdW-DF2 has dispersion. The cell keeps the untreated lattice, so a modified layer can be strained. Energies have no zero-point, thermal or spin–orbit terms, and none is a barrier. These values haven't been checked against measurements."], "members": [{"member": "bare rutile GeO₂(110), at 0.9 per nm²", "r²SCAN+rVV10": -0.1, "RPBE": -0.08, "rev-vdW-DF2": -0.09, "HSE06": -0.09}, {"member": "bare rutile SnO₂(110), at 0.8 per nm²", "r²SCAN+rVV10": 0.03, "RPBE": 0.05, "rev-vdW-DF2": 0.04, "HSE06": 0.03}, {"member": "bare rutile TiO₂(110), at 0.9 per nm²", "r²SCAN+rVV10": 0.0, "RPBE": 0.02, "rev-vdW-DF2": 0.0, "HSE06": 0.02}], "agreement": {"margin": 0.03, "all methods": {"on_each_member's_sign": {"agree": 1, "disagree": 0, "too_close_to_tell": 2}, "on_each_pair's_order": {"agree": 2, "disagree": 0, "too_close_to_tell": 1}}, "RPBE against r²SCAN+rVV10": {"on_each_member's_sign": {"agree": 1, "disagree": 0, "too_close_to_tell": 2}, "on_each_pair's_order": {"agree": 2, "disagree": 0, "too_close_to_tell": 1}, "mean_difference": 0.02, "mean_absolute_difference_as_percent_of_the_mean_size": 46.2, "mean_absolute_difference_in_changes_between_members_as_percent_of_their_mean_size": 0.0}, "rev-vdW-DF2 against r²SCAN+rVV10": {"on_each_member's_sign": {"agree": 1, "disagree": 0, "too_close_to_tell": 2}, "on_each_pair's_order": {"agree": 2, "disagree": 0, "too_close_to_tell": 1}, "mean_difference": 0.00667, "mean_absolute_difference_as_percent_of_the_mean_size": 15.4, "mean_absolute_difference_in_changes_between_members_as_percent_of_their_mean_size": 7.7}, "HSE06 against r²SCAN+rVV10": {"on_each_member's_sign": {"agree": 1, "disagree": 0, "too_close_to_tell": 2}, "on_each_pair's_order": {"agree": 2, "disagree": 0, "too_close_to_tell": 1}, "mean_difference": 0.01, "mean_absolute_difference_as_percent_of_the_mean_size": 23.1, "mean_absolute_difference_in_changes_between_members_as_percent_of_their_mean_size": 15.4}}}]}